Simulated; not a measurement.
{"series": "Ordered monolayers: R = 1H,1H,2H,2H-perfluorodecyl; bare Ir(111); 3.14 molecules per nm²", "what_changes": "the head", "about": "These values are gathered from the members' own records, and the series may have further members that aren't given here. A pair of members is compared in the methods that have both. The methods disagree on it if two put it in opposite orders, each by more than any stated margin, and it's otherwise too close to tell if one is within that margin. Signs are counted likewise. A percentage is null where the mean size is within the margin. Agreement between methods doesn't show that they're right.", "quantities": [{"quantity": "the energy of the equation, per molecule, in eV"}, {"quantity": "the change of work function, in eV", "members": [{"member": "R–COOH → RCOO* + ½ H₂", "note": "r²SCAN+rVV10 gave no energy, since one of its runs didn't converge or stopped.", "rev-vdW-DF2": 0.03, "optB88-vdW": 0.09, "BEEF-vdW": 0.2}, {"member": "R–C≡CH → RCC* + ½ H₂", "rev-vdW-DF2": -0.47, "r²SCAN+rVV10": -0.47, "optB88-vdW": -0.43, "BEEF-vdW": -0.34}, {"member": "R–NH₂ → RNH₂*", "rev-vdW-DF2": -1.69, "r²SCAN+rVV10": -1.71, "optB88-vdW": -1.67, "BEEF-vdW": -1.6}, {"member": "R–OH → RO* + ½ H₂", "rev-vdW-DF2": 0.0, "r²SCAN+rVV10": 0.06, "optB88-vdW": 0.05, "BEEF-vdW": 0.16}, {"member": "R–PO(OH)₂ → RPO₃* + H₂", "rev-vdW-DF2": 0.32, "r²SCAN+rVV10": 0.43, "optB88-vdW": 0.4}, {"member": "R–PO(OH)₂ → RPO₃H* + ½ H₂", "rev-vdW-DF2": -0.33, "r²SCAN+rVV10": -0.28, "optB88-vdW": -0.28, "BEEF-vdW": -0.16}, {"member": "R–SH → RS* + ½ H₂", "rev-vdW-DF2": -0.48, "r²SCAN+rVV10": -0.46, "optB88-vdW": -0.44, "BEEF-vdW": -0.32}, {"member": "R–SO₃H → RSO₃* + ½ H₂", "rev-vdW-DF2": -0.15, "r²SCAN+rVV10": -0.11, "optB88-vdW": -0.09, "BEEF-vdW": 0.03}]}]}